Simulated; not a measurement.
{"formula": "Ca2CuF6", "space_group": "Cmce", "property": "refractive index and optical absorption", "method": {"name": "r²SCAN by independent particles, moved to HSE06's gap, without excitons, local fields, phonons or spin–orbit coupling", "program": "dft", "known_error": "We have no test on magnets, and in our tests on 54 other crystals with direct gaps over 1.2 eV, it missed the refractive index measured below the gap by 3% on average."}, "notes": ["The onsets share the error of HSE06's gap. In our tests on 44 magnetic insulators of 3d metals, HSE06 missed the measured gap, mostly an edge of absorption, by 0.7 eV on average, and was usually too wide.", "Coordinates of k are in the reciprocal axes of the conventional cell.", "The remaining notes are on the crystal's structure and ground state.", "r²SCAN can choose the wrong magnetic order, or give one to a crystal that really has none."], "caution": "Some of these results are doubtful; see the notes after them.", "structure": {"cell": {"a": 15.794, "b": 5.411, "c": 5.405}, "sites": [["Ca", "8d", 0.3357, 0, 0], ["Cu", "4a", 0, 0, 0], ["F", "8e", 0.25, 0.2384, 0.25], ["F", "16g", 0.0837, 0.1766, 0.8224]], "relaxed_in": "r²SCAN", "starting_structure": "a guess, made by putting other elements into another crystal's structure, and relaxing or resizing it with learned potentials"}, "values": {"refractive_index_at_long_wavelengths": 1.46, "electronic_permittivity": 2.13, "refractive_index_at_589_nm": 1.47, "refractive_index_at_589_nm_by_polarisation": {"along a": 1.48, "along b": 1.46, "along c": 1.46}, "birefringence_at_long_wavelengths": 0.017, "birefringence_at_589_nm": 0.018, "abbe_number": 100, "onset_of_direct_absorption_at_1_per_μm_eV": 7.6, "onset_above_band_gap_eV": 2.02, "onset_of_direct_absorption_at_10_per_μm_eV": 7.87, "direct_absorption_at_589_nm_per_μm": 0, "efficiency_of_an_ideal_solar_cell_0.5_μm_thick_by_direct_absorption_percent": 0.0}, "ground_state": {"method": "r²SCAN", "program": "dft", "energy_above_hull_meV_per_atom": 4, "magnetic_order": "ferromagnetic", "kind_of_order_is_decided_in_this_method": false}, "notes_on_the_results": {"notes": ["Every transition is moved up by 3.32 eV, which makes the least direct gap 5.74 eV, as in HSE06. The band gap in HSE06 is 5.58 eV, and without a phonon or the flip of a spin nothing is absorbed between the two.", "The transition across r²SCAN's least direct gap, at the zone-boundary point k = (1, 0, 0), is forbidden or nearly so: its Kane energy 2|p|²/m is under 0.01 eV. No transition at that point up to 3.0 eV higher has a mean Kane energy of 1 eV.", "Direct absorption that is under 1 per μm, but can still matter in a thick piece, begins at the least direct gap of 5.74 eV.", "Some polarisation reaches 1 per μm at 5.76 eV, but from 5.83 to 7.59 eV none does, and only at 7.61 eV do they all. By axis, it is first reached at 5.76 eV along a, 7.61 eV along b and 7.61 eV along c. In between, the strongest absorption falls back to 0.00 per μm, at 5.99 eV.", "Up to 13 eV, the mean ε₂, smoothed, has peaks of 0.83 at 8.3 eV, 0.48 at 9.0 eV and 0.90 at 9.7 eV.", "The shift exceeds the gap that it corrects, so the strength of the absorption near the edge is uncertain. Where that absorption is strong, the index is uncertain too, even at long wavelengths. In a magnet one shift for all transitions is crude, and those within an ion's own shell, which colour many such crystals, are missing.", "A weaker band lies below the main absorption, and the onset at 1 per μm may be either's.", "The remaining notes are on the crystal's structure and ground state.", "The magnetic order is undecided, since the lowest states are too close to rank with confidence.", "The gap depends on the order: in r²SCAN and on the same k-points, another state, with opposed spins and no net moment, has a gap that is 0.05 eV wider.", "Without a U, the gap in r²SCAN of a compound with moments on an open d shell can be several times too narrow."]}, "run_times": {"this_property": ["HSE06 single point with band energies (18 atoms, 36 k-points, bands at 4 k-points, spin-polarised): 48 s on 16 vCPUs (AMD EPYC).", "r²SCAN single point with independent-particle optics, 2 runs (18 atoms, 200 k-points, spin-polarised): 24 s (1 k-point for the optics, 46 empty bands) and 5.5 min (72 empty bands) on 16 vCPUs (AMD EPYC).", "Together these used 1.8 vCPU-hours."]}}